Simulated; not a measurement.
{"material": "Pm-3m SrHg(100) on Pbcn CaB₂O₄(101)", "family": "metals on semiconductors and insulators", "design": {"substrate": "CaB2O4", "film": "SrHg", "fit": 1}, "method": "One abrupt interface between two stoichiometric slabs in vacuum, at 0 K, with the film strained to the substrate. Indices are on the axes of each space group's standard setting. Each crystal was relaxed beforehand in r²SCAN+rVV10 in VASP. The learned potential PET-MAD ranked its faces and endings, and with D3 chose the arrangement, and but for magnetic metals and some other magnets set the film's thinning and inner displacements and each slab's far face, which DFT holds as they are. r²SCAN+rVV10 in our DFT code (PAW, 480 eV, dipole correction) relaxed up to 6 Å on each side of the interface, and the same atoms of each slab alone, for up to three pairs of endings. The values are those of the pair with the highest work of separation less the cost of its two cuts, which is the potential's less what the bare slabs gain in DFT. Band edges are those of the unstrained bulk crystals in HSE06, plus any spin–orbit shift from r²SCAN in VASP, lined up by the atoms' potentials in each slab's middle, and followed to the interface along any field there.", "check_against_measurements": {"summary": "The barriers were compared with published measurements on 249 pairs, whatever face was measured and with a pair's two barriers related by its measured gap, and were 0.45 eV off for electrons and 0.53 for holes (root mean square), with the largest misses on wide gaps. Their differences between two substrates under one metal beat predicting none, though for electrons only narrowly without the gaps of over 5 eV, but those between two metals on one substrate didn't: they were 0.44 eV off against 0.38, though 70% of those measured at 0.2 eV or more had the right sign. The works were compared with those of 62 pairs, mostly from liquid drops on ceramics or glass and then raised by 28% (the median by which the solid metals' calculated surface energies exceed their liquids' measured surface tensions), and were 0.76 J/m² too high on average, most of all on nitrides, SiC and diamond, and their differences were worse than predicting none (1.04 against 0.54 J/m²). The dipole is unchecked. Where two metals' barriers were calculated to differ by 0.65 eV or more, the measured difference was typically a third of that, so a ranking of metals is the calculation's, and may not hold in real contacts. The 25 electron barriers that were calculated at 0.6 eV or less, with 1.5 eV or more for holes, were 0.5 eV too low on average. About a fifth of the library was added after this comparison: most of its magnets, ordered alloys and semimetals, every crystal of over 24 atoms, and those with Pr, Nd or a noble gas. Eleven electron barriers with those metals, seven of them Cr's, were then 0.77 eV off, or 0.43 without Cr on BN, which was 2.2 eV too low. Three more were stopped unfinished.", "properties": {"electron barrier": {"bar": "missed, with an error in a change of substrate of 0.63 eV, against a bar of 0.40 and 1.31 for predicting no change", "least_change_taken_as_resolved": "0.65 eV"}, "hole barrier": {"bar": "missed, with an error in a change of substrate of 0.80 eV, against a bar of 0.40 and 1.71 for predicting no change", "least_change_taken_as_resolved": "0.8 eV"}}, "failed": {"a barrier's change between two metals on one substrate": "an error of 0.44 eV, against a bar of 0.40 and 0.38 for predicting no change", "work of separation": "an error in a change of 1.04 J/m², against a bar of 0.45 and 0.54 for predicting no change"}}, "known_limit": "Against measurements of liquid metals on crystals with a gap, this method's works of separation did worse than predicting no change. They are those of ideal, clean faces, and can be many times the measured ones, above all on diamond, SiC and nitrides.", "warnings": ["Only those faces of CaB₂O₄ that have small cells were tried, so it may have one of lower energy.", "Nothing tests how far the two crystals would react in time, or whether this interface could be grown. Other faces, endings or oxygen contents can give very different values."], "caution": "Some of these results are doubtful; see the notes after them.", "substrate": {"formula": "CaB2O4", "space_group": "Pbcn", "lattice_lengths_A": [11.622, 4.276, 6.104], "face": "(101)", "cells_in_the_ending": 1, "outer_planes_before_relaxing": "O, BO at 0.4 Å, BO₂ at 0.9 Å, Ca₂ at 1.4 Å (the cut goes through a plane of BO₂, and leaves it partly filled, with BO)", "on_the_relaxed_bare_face": "each element's outermost atom lies at a depth of 0.0 Å for O, 0.3 Å for B and 1.5 Å for Ca", "hse06_gap_eV": 7.22, "r2scan_rvv10_gap_without_spin_orbit_coupling_eV": 5.96, "spin_orbit_coupling_included": false, "bare_ionisation_energy_eV": 8.23, "bare_electron_affinity_eV": 1.01}, "film": {"formula": "SrHg", "space_group": "Pm-3m", "lattice_lengths_A": [3.949, 3.949, 3.949], "face": "(100)", "cells_in_the_ending": 1, "outer_planes_before_relaxing": "Sr, Hg at 2.0 Å", "on_the_relaxed_bare_face": "each element's outermost atom lies at a depth of 0.0 Å for Sr and 1.9 Å for Hg", "note": "The lattice lengths are the unstrained crystal's, and the bare levels the strained film's.", "bare_work_function_eV": 2.92}, "fit": "11 cells of SrHg(100) on 3 of CaB₂O₄(101), with [031] along [010], in 168.4 Å² and 360 atoms; the film is strained by +3.1% and −4.7% in the plane and +1.0% along its normal", "values": {"electron_barrier_eV": 1.2, "hole_barrier_eV": 6.02, "work_of_separation_J_per_m2": 0.65, "shortest_distance_across_A": 2.41, "interface_dipole_eV": 0.71}, "standard_errors": {}, "definitions": {"electron_barrier_eV": "The substrate's conduction edge less the Fermi level.", "hole_barrier_eV": "The Fermi level less the substrate's valence edge.", "work_of_separation_J_per_m2": "The energy to part the interface into two relaxed slabs, with the film still strained.", "shortest_distance_across_A": "The shortest distance between an atom of the substrate and one of the film.", "interface_dipole_eV": "How far joining raises the film's levels against the substrate's, from where a common vacuum level puts them."}, "search": ["the learned potential PET-MAD, with D3's dispersion, relaxed 32 placings of 2 pairs of endings, and has a work of separation of 0.96 J/m² for this one", "CaB₂O₄ ends, before relaxing and in one cell of its face, in O, BO at 0.4 Å, BO₂ at 0.9 Å, Ca₂ at 1.4 Å (the cut goes through a plane of BO₂, and leaves it partly filled, with BO)", "SrHg ends, before relaxing and in one cell of its face, in Sr, Hg at 2.0 Å"], "other_endings": ["in the same DFT with SrHg ending in Hg, Sr at 2.0 Å, which ranks 0.16 J/m² behind: electron barrier 2.57 eV, hole barrier 4.65 eV, dipole +0.27 eV and work of separation 0.50 J/m², with a bare work function of 3.85 eV for SrHg and Sr–O nearest across (its joined cell's furthest atom, of Hg, moved 1.36 Å; less sure, for a rearranged joined cell and a slab that may have changed form)"], "bonding": "shortest distance across 2.41 Å (Sr–O, the film's atom first); contacts within 1.17 times their covalent radii and 0.7 Å of both atoms' shortest: Sr–O 5.9 per nm² at 2.41–3.00 Å, Sr–B 1.2 per nm² at 3.06–3.11 Å, Sr–Ca 1.2 per nm² at 3.70–4.06 Å", "structure": {"cell_A": [[-12.829, 0.0, 0.0], [-4.276, -13.127, 0.0], [0.0, 0.0, 44.8]], "symbols": "O O B O O B Ca Ca B O O B O O O O B O O B Ca Ca B O O B O O O O B O O B Ca Ca B O O B O O O O B O O B Ca Ca B O O B O O O O B O O B Ca Ca B O O B O O O O B O O B Ca Ca B O O B O O O O B O O B Ca Ca B O O B O O O O B O O B Ca Ca B O O B O O O O B O O B Ca Ca B O O B O O O O B O O B Ca Ca B O O B O O O O B O O B Ca Ca B O O B O O O O B O O B Ca Ca B O O B O O O O B O O B Ca Ca B O O B O O O O B O O B Ca Ca B O O B O O O O B O O B Ca Ca B O O B O O O O B O O B Ca Ca B O O B O O O O B O O B Ca Ca B O O B O O O O B O O B Ca Ca B O O B O O O O B O O B Ca Ca B O O B O O O O B O O B Ca Ca B O O B O O O O B O O B Ca Ca B O O B O O Hg Sr Hg Sr Hg Sr Hg Sr Hg Sr Hg Sr Hg Sr Hg Sr Hg Sr Hg Sr Hg Sr Hg Sr Hg Sr Hg Sr Hg Sr Hg Sr Hg Sr Hg Sr Hg Sr Hg Sr Hg Sr Hg Sr Hg Sr Hg Sr Hg Sr Hg Sr Hg Sr Hg Sr Hg Sr Hg Sr Hg Sr Hg Sr Hg Sr", "substrate_atoms": 294, "positions_from_the_learned_potential_A": [[-11.66, -8.44, 7.41], [-9.17, -6.91, 7.11], [-12.11, -7.21, 7.33], [-11.31, -6.05, 7.54], [-9.51, -2.64, 8.18], [-9.94, -6.1, 7.87], [-11.85, -3.89, 8.49], [-11.65, -10.14, 8.67], [-9.93, -1.58, 8.83], [-9.54, -5.29, 8.87], [-11.32, -1.44, 9.03], [-12.07, -0.33, 9.35], [-9.18, -0.55, 9.42], [-9.61, -9.97, 9.71], [-11.63, -12.23, 9.63], [-12.12, -8.67, 10.41], [-9.22, -8.82, 10.28], [-9.98, -7.78, 10.75], [-11.85, -3.94, 10.78], [-11.36, -7.63, 10.92], [-9.53, -5.27, 11.13], [-9.73, -11.9, 11.1], [-11.41, -2.95, 11.53], [-11.79, -6.56, 11.56], [-10.03, -2.86, 11.75], [-9.27, -1.77, 12.15], [-12.16, -1.98, 12.19], [-11.68, -11.43, 12.42], [-9.71, -0.58, 12.52], [-9.22, -10.04, 12.82], [-12.11, -10.26, 12.86], [-11.36, -9.17, 13.28], [-9.54, -5.41, 13.47], [-9.98, -9.07, 13.48], [-11.85, -6.74, 13.85], [-11.67, -0.18, 13.85], [-9.98, -4.41, 14.22], [-9.54, -8.07, 14.23], [-11.36, -4.31, 14.42], [-12.11, -3.22, 14.84], [-9.22, -3.44, 14.88], [-9.7, -12.86, 15.16], [-11.68, -2.04, 15.24], [-12.16, -11.46, 15.52], [-9.27, -11.68, 15.56], [-10.02, -10.59, 15.98], [-11.84, -6.83, 16.17], [-11.41, -10.49, 16.18], [-9.53, -8.16, 16.55], [-9.72, -1.6, 16.55], [-11.41, -5.83, 16.92], [-11.84, -9.49, 16.93], [-10.02, -5.73, 17.12], [-9.27, -4.64, 17.55], [-12.16, -4.86, 17.58], [-11.68, -1.15, 17.86], [-9.7, -3.46, 17.94], [-9.22, -12.88, 18.23], [-12.11, -13.1, 18.26], [-11.36, -12.01, 18.68], [-9.54, -8.25, 18.87], [-9.98, -11.91, 18.88], [-11.85, -9.58, 19.25], [-11.67, -3.02, 19.25], [-9.98, -7.25, 19.62], [-9.54, -10.91, 19.63], [-11.36, -7.15, 19.82], [-12.11, -6.06, 20.25], [-9.22, -6.28, 20.28], [-9.77, -2.6, 20.67], [-11.7, -4.9, 20.76], [-12.21, -1.2, 20.92], [-9.33, -1.4, 20.99], [-10.09, -0.3, 21.38], [-11.77, -9.79, 21.62], [-11.47, -0.24, 21.56], [-9.52, -11.07, 21.91], [-9.67, -4.45, 21.92], [-11.36, -8.73, 22.29], [-11.91, -12.43, 22.43], [-9.99, -8.62, 22.58], [-9.24, -7.54, 22.98], [-12.12, -7.69, 22.8], [-11.4, -3.92, 23.54], [-9.62, -6.35, 23.48], [-8.99, -2.48, 23.84], [-11.84, -2.74, 23.93], [-11.09, -1.67, 24.48], [-9.54, -11.34, 24.38], [-9.71, -1.72, 24.75], [-11.83, -12.62, 24.63], [-11.68, -5.99, 24.43], [-10.04, -10.34, 25.08], [-9.17, -1.04, 25.78], [-11.44, -10.21, 25.1], [-12.2, -9.09, 25.46], [-9.37, -9.48, 25.96], [-11.74, -7.88, 25.7], [-7.39, -8.44, 7.41], [-4.89, -6.91, 7.11], [-7.83, -7.21, 7.33], [-7.03, -6.05, 7.54], [-5.24, -2.64, 8.18], [-5.67, -6.1, 7.87], [-7.57, -3.89, 8.49], [-7.38, -10.14, 8.67], [-5.65, -1.58, 8.83], [-5.26, -5.29, 8.87], [-7.04, -1.44, 9.03], [-7.8, -0.33, 9.35], [-4.9, -0.55, 9.42], [-5.34, -9.97, 9.71], [-7.36, -12.23, 9.63], [-7.84, -8.67, 10.41], [-4.95, -8.82, 10.28], [-5.7, -7.78, 10.75], [-7.57, -3.94, 10.78], [-7.08, -7.63, 10.92], [-5.25, -5.27, 11.13], [-5.45, -11.9, 11.1], [-7.13, -2.95, 11.53], [-7.52, -6.56, 11.56], [-5.75, -2.86, 11.75], [-4.99, -1.77, 12.15], [-7.89, -1.98, 12.19], [-7.41, -11.43, 12.42], [-5.43, -0.58, 12.52], [-4.95, -10.04, 12.82], [-7.84, -10.26, 12.86], [-7.09, -9.17, 13.28], [-5.26, -5.41, 13.47], [-5.7, -9.07, 13.48], [-7.58, -6.74, 13.85], [-7.39, -0.18, 13.85], [-5.7, -4.41, 14.22], [-5.26, -8.07, 14.23], [-7.09, -4.31, 14.42], [-7.84, -3.22, 14.84], [-4.95, -3.44, 14.88], [-5.43, -12.86, 15.16], [-7.4, -2.04, 15.24], [-7.88, -11.46, 15.52], [-4.99, -11.68, 15.56], [-5.74, -10.59, 15.98], [-7.57, -6.83, 16.17], [-7.13, -10.49, 16.18], [-5.25, -8.16, 16.55], [-5.44, -1.6, 16.55], [-7.13, -5.83, 16.92], [-7.57, -9.49, 16.93], [-5.74, -5.73, 17.12], [-4.99, -4.64, 17.55], [-7.88, -4.86, 17.58], [-7.4, -1.15, 17.86], [-5.43, -3.46, 17.94], [-4.95, -12.88, 18.23], [-7.84, -13.1, 18.26], [-7.09, -12.01, 18.68], [-5.26, -8.25, 18.87], [-5.7, -11.91, 18.88], [-7.58, -9.58, 19.25], [-7.39, -3.02, 19.25], [-5.7, -7.25, 19.62], [-5.26, -10.91, 19.63], [-7.09, -7.15, 19.82], [-7.84, -6.06, 20.25], [-4.95, -6.28, 20.28], [-5.5, -2.6, 20.66], [-7.42, -4.9, 20.73], [-7.94, -1.19, 20.96], [-5.05, -1.41, 20.99], [-5.8, -0.31, 21.4], [-7.53, -9.75, 21.62], [-7.18, -0.25, 21.61], [-5.31, -11.03, 21.86], [-5.42, -4.46, 21.89], [-7.1, -8.71, 22.3], [-7.62, -12.41, 22.41], [-5.72, -8.57, 22.48], [-4.96, -7.52, 22.94], [-7.85, -7.72, 22.92], [-7.27, -4.02, 23.41], [-5.34, -6.36, 23.5], [-4.7, -2.67, 23.71], [-7.64, -2.81, 23.82], [-6.8, -1.77, 24.24], [-5.46, -11.13, 24.25], [-5.42, -1.78, 24.49], [-7.5, -12.54, 24.66], [-7.42, -6.0, 24.48], [-5.81, -10.15, 25.07], [-4.93, -0.94, 25.41], [-7.15, -10.11, 25.52], [-8.02, -9.05, 25.86], [-5.02, -9.18, 25.67], [-7.7, -7.78, 26.04], [-3.11, -8.44, 7.41], [-13.44, -6.91, 7.11], [-3.55, -7.21, 7.33], [-2.76, -6.05, 7.54], [-0.96, -2.64, 8.18], [-14.22, -6.1, 7.87], [-3.3, -3.89, 8.49], [-15.93, -10.14, 8.67], [-1.37, -1.58, 8.83], [-13.81, -5.29, 8.87], [-2.76, -1.44, 9.03], [-3.52, -0.33, 9.35], [-0.62, -0.55, 9.42], [-13.89, -9.97, 9.71], [-15.91, -12.23, 9.63], [-3.57, -8.67, 10.41], [-13.5, -8.82, 10.28], [-14.26, -7.78, 10.75], [-3.29, -3.94, 10.78], [-2.81, -7.63, 10.92], [-13.8, -5.27, 11.13], [-14.01, -11.9, 11.1], [-2.86, -2.95, 11.53], [-3.24, -6.56, 11.56], [-1.47, -2.86, 11.75], [-0.72, -1.77, 12.15], [-3.61, -1.98, 12.19], [-15.96, -11.43, 12.42], [-1.16, -0.58, 12.52], [-13.5, -10.04, 12.82], [-3.56, -10.26, 12.86], [-15.64, -9.17, 13.28], [-13.82, -5.41, 13.47], [-14.25, -9.07, 13.48], [-3.3, -6.74, 13.85], [-3.11, -0.18, 13.85], [-14.25, -4.41, 14.22], [-13.82, -8.07, 14.23], [-2.81, -4.31, 14.42], [-3.56, -3.22, 14.84], [-13.5, -3.44, 14.88], [-13.98, -12.86, 15.16], [-3.13, -2.04, 15.24], [-16.43, -11.46, 15.52], [-13.54, -11.68, 15.56], [-14.3, -10.59, 15.98], [-3.29, -6.83, 16.17], [-15.68, -10.49, 16.18], [-13.8, -8.16, 16.55], [-1.16, -1.6, 16.55], [-2.85, -5.83, 16.92], [-3.29, -9.49, 16.93], [-14.3, -5.73, 17.12], [-13.54, -4.64, 17.55], [-3.61, -4.86, 17.58], [-3.13, -1.15, 17.86], [-1.15, -3.46, 17.94], [-13.5, -12.88, 18.23], [-16.39, -13.1, 18.26], [-15.64, -12.01, 18.68], [-13.82, -8.25, 18.87], [-14.25, -11.91, 18.88], [-3.3, -9.58, 19.25], [-3.11, -3.02, 19.25], [-14.25, -7.25, 19.62], [-13.82, -10.91, 19.63], [-2.81, -7.15, 19.82], [-3.56, -6.06, 20.25], [-13.5, -6.28, 20.28], [-1.22, -2.6, 20.65], [-3.15, -4.9, 20.74], [-3.66, -1.2, 20.96], [-0.77, -1.41, 20.98], [-1.52, -0.31, 21.39], [-3.24, -9.77, 21.62], [-2.9, -0.25, 21.61], [-13.81, -11.07, 21.89], [-13.94, -4.46, 21.88], [-15.64, -8.73, 22.3], [-16.22, -12.39, 22.35], [-14.26, -8.61, 22.54], [-13.5, -7.53, 22.91], [-3.58, -7.72, 22.88], [-2.84, -4.05, 23.45], [-13.88, -6.36, 23.44], [-13.21, -2.47, 23.77], [-3.31, -2.87, 23.77], [-2.58, -1.75, 24.16], [-13.99, -11.47, 24.41], [-1.23, -1.63, 24.47], [-16.27, -12.43, 24.53], [-3.08, -6.06, 24.43], [-14.37, -10.34, 25.01], [-0.89, -0.66, 25.33], [-15.75, -10.11, 25.18], [-3.64, -8.97, 25.59], [-13.57, -9.34, 25.53], [-3.1, -7.81, 25.95], [-12.27, -10.13, 37.69], [-14.8, -8.94, 35.79], [-12.27, -10.13, 33.84], [-14.78, -8.96, 31.85], [-12.24, -10.09, 29.74], [-14.57, -8.78, 27.85], [-6.83, -0.59, 37.69], [-13.63, -12.52, 35.79], [-6.83, -0.58, 33.84], [-13.61, -12.5, 31.8], [-6.87, -0.7, 29.69], [-13.68, -12.67, 27.86], [-9.55, -5.36, 37.69], [-12.08, -4.16, 35.79], [-9.55, -5.35, 33.84], [-12.1, -4.15, 31.9], [-9.52, -5.25, 29.8], [-12.18, -4.2, 28.13], [-8.38, -8.94, 37.69], [-10.91, -7.74, 35.79], [-8.38, -8.93, 33.84], [-10.87, -7.73, 31.83], [-8.34, -8.97, 29.96], [-10.59, -7.69, 27.79], [-7.22, -12.52, 37.69], [-9.74, -11.32, 35.79], [-7.22, -12.51, 33.84], [-9.76, -11.35, 31.87], [-7.23, -12.6, 29.71], [-9.76, -11.29, 28.09], [-5.66, -4.17, 37.69], [-8.19, -2.97, 35.79], [-5.66, -4.16, 33.84], [-8.21, -2.96, 31.83], [-5.77, -4.0, 29.74], [-8.34, -2.95, 27.58], [-4.5, -7.75, 37.69], [-7.02, -6.55, 35.79], [-4.49, -7.74, 33.84], [-6.99, -6.53, 31.88], [-4.45, -7.82, 29.97], [-6.97, -6.58, 28.07], [-16.16, -11.33, 37.69], [-5.86, -10.13, 35.79], [-16.16, -11.32, 33.84], [-5.86, -10.17, 31.89], [-16.12, -11.29, 29.67], [-5.84, -10.09, 28.06], [-1.78, -2.97, 37.69], [-4.3, -1.78, 35.79], [-1.77, -2.97, 33.84], [-4.32, -1.77, 31.82], [-1.88, -2.88, 29.8], [-4.42, -1.76, 27.66], [-13.44, -6.55, 37.69], [-3.13, -5.36, 35.79], [-13.44, -6.55, 33.84], [-3.14, -5.34, 31.89], [-13.37, -6.58, 29.93], [-3.19, -5.42, 28.18], [-10.72, -1.78, 37.69], [-0.41, -0.58, 35.79], [-10.72, -1.77, 33.84], [-0.39, -0.56, 31.8], [-10.72, -1.81, 29.81], [-0.53, -0.63, 27.78]], "relaxed_positions_A": [[-11.66, -8.44, 7.41], [-9.17, -6.91, 7.11], [-12.11, -7.21, 7.33], [-11.31, -6.05, 7.54], [-9.51, -2.64, 8.18], [-9.94, -6.1, 7.87], [-11.85, -3.89, 8.49], [-11.65, -10.14, 8.67], [-9.93, -1.58, 8.83], [-9.54, -5.29, 8.87], [-11.32, -1.44, 9.03], [-12.07, -0.33, 9.35], [-9.18, -0.55, 9.42], [-9.61, -9.97, 9.71], [-11.63, -12.23, 9.63], [-12.12, -8.67, 10.41], [-9.22, -8.82, 10.28], [-9.98, -7.78, 10.75], [-11.85, -3.94, 10.78], [-11.36, -7.63, 10.92], [-9.53, -5.27, 11.13], [-9.73, -11.9, 11.1], [-11.41, -2.95, 11.53], [-11.79, -6.56, 11.56], [-10.03, -2.86, 11.75], [-9.27, -1.77, 12.15], [-12.16, -1.98, 12.19], [-11.68, -11.43, 12.42], [-9.71, -0.58, 12.52], [-9.22, -10.04, 12.82], [-12.11, -10.26, 12.86], [-11.36, -9.17, 13.28], [-9.54, -5.41, 13.47], [-9.98, -9.07, 13.48], [-11.85, -6.74, 13.85], [-11.67, -0.18, 13.85], [-9.98, -4.41, 14.22], [-9.54, -8.07, 14.23], [-11.36, -4.31, 14.42], [-12.11, -3.22, 14.84], [-9.22, -3.44, 14.88], [-9.7, -12.86, 15.16], [-11.68, -2.04, 15.24], [-12.16, -11.46, 15.52], [-9.27, -11.68, 15.56], [-10.02, -10.59, 15.98], [-11.84, -6.83, 16.17], [-11.41, -10.49, 16.18], [-9.53, -8.16, 16.55], [-9.72, -1.6, 16.55], [-11.41, -5.83, 16.92], [-11.84, -9.49, 16.93], [-10.02, -5.73, 17.12], [-9.27, -4.64, 17.55], [-12.16, -4.86, 17.58], [-11.68, -1.15, 17.86], [-9.7, -3.46, 17.94], [-9.22, -12.88, 18.23], [-12.11, -13.1, 18.26], [-11.36, -12.01, 18.68], [-9.54, -8.25, 18.87], [-9.98, -11.91, 18.88], [-11.85, -9.58, 19.25], [-11.67, -3.02, 19.25], [-9.98, -7.25, 19.62], [-9.54, -10.91, 19.63], [-11.36, -7.15, 19.82], [-12.11, -6.06, 20.25], [-9.22, -6.28, 20.28], [-9.74, -2.58, 20.59], [-11.68, -4.88, 20.68], [-12.19, -1.18, 20.89], [-9.3, -1.39, 20.96], [-10.06, -0.29, 21.36], [-11.8, -9.72, 21.57], [-11.44, -0.22, 21.56], [-9.52, -11.05, 21.96], [-9.67, -4.4, 22.0], [-11.37, -8.69, 22.27], [-11.87, -12.39, 22.36], [-9.99, -8.58, 22.51], [-9.24, -7.5, 22.93], [-12.13, -7.66, 22.81], [-11.53, -3.96, 23.37], [-9.65, -6.32, 23.42], [-9.09, -2.49, 23.69], [-11.96, -2.76, 23.76], [-11.22, -1.67, 24.22], [-9.56, -11.3, 24.29], [-9.84, -1.64, 24.51], [-11.87, -12.55, 24.65], [-11.68, -5.95, 24.54], [-10.06, -10.27, 24.97], [-9.36, -0.78, 25.41], [-11.45, -10.1, 24.89], [-12.21, -9.03, 25.41], [-9.38, -9.42, 25.84], [-11.72, -7.86, 25.74], [-7.39, -8.44, 7.41], [-4.89, -6.91, 7.11], [-7.83, -7.21, 7.33], [-7.03, -6.05, 7.54], [-5.24, -2.64, 8.18], [-5.67, -6.1, 7.87], [-7.57, -3.89, 8.49], [-7.38, -10.14, 8.67], [-5.65, -1.58, 8.83], [-5.26, -5.29, 8.87], [-7.04, -1.44, 9.03], [-7.8, -0.33, 9.35], [-4.9, -0.55, 9.42], [-5.34, -9.97, 9.71], [-7.36, -12.23, 9.63], [-7.84, -8.67, 10.41], [-4.95, -8.82, 10.28], [-5.7, -7.78, 10.75], [-7.57, -3.94, 10.78], [-7.08, -7.63, 10.92], [-5.25, -5.27, 11.13], [-5.45, -11.9, 11.1], [-7.13, -2.95, 11.53], [-7.52, -6.56, 11.56], [-5.75, -2.86, 11.75], [-4.99, -1.77, 12.15], [-7.89, -1.98, 12.19], [-7.41, -11.43, 12.42], [-5.43, -0.58, 12.52], [-4.95, -10.04, 12.82], [-7.84, -10.26, 12.86], [-7.09, -9.17, 13.28], [-5.26, -5.41, 13.47], [-5.7, -9.07, 13.48], [-7.58, -6.74, 13.85], [-7.39, -0.18, 13.85], [-5.7, -4.41, 14.22], [-5.26, -8.07, 14.23], [-7.09, -4.31, 14.42], [-7.84, -3.22, 14.84], [-4.95, -3.44, 14.88], [-5.43, -12.86, 15.16], [-7.4, -2.04, 15.24], [-7.88, -11.46, 15.52], [-4.99, -11.68, 15.56], [-5.74, -10.59, 15.98], [-7.57, -6.83, 16.17], [-7.13, -10.49, 16.18], [-5.25, -8.16, 16.55], [-5.44, -1.6, 16.55], [-7.13, -5.83, 16.92], [-7.57, -9.49, 16.93], [-5.74, -5.73, 17.12], [-4.99, -4.64, 17.55], [-7.88, -4.86, 17.58], [-7.4, -1.15, 17.86], [-5.43, -3.46, 17.94], [-4.95, -12.88, 18.23], [-7.84, -13.1, 18.26], [-7.09, -12.01, 18.68], [-5.26, -8.25, 18.87], [-5.7, -11.91, 18.88], [-7.58, -9.58, 19.25], [-7.39, -3.02, 19.25], [-5.7, -7.25, 19.62], [-5.26, -10.91, 19.63], [-7.09, -7.15, 19.82], [-7.84, -6.06, 20.25], [-4.95, -6.28, 20.28], [-5.46, -2.59, 20.57], [-7.4, -4.88, 20.66], [-7.91, -1.18, 20.91], [-5.02, -1.4, 20.95], [-5.77, -0.31, 21.35], [-7.54, -9.71, 21.58], [-7.15, -0.23, 21.58], [-5.27, -11.02, 21.92], [-5.42, -4.42, 21.97], [-7.11, -8.67, 22.27], [-7.6, -12.39, 22.36], [-5.72, -8.55, 22.46], [-4.97, -7.48, 22.92], [-7.86, -7.68, 22.88], [-7.35, -3.99, 23.31], [-5.38, -6.32, 23.43], [-4.81, -2.6, 23.55], [-7.73, -2.79, 23.73], [-6.91, -1.72, 24.11], [-5.42, -11.15, 24.21], [-5.53, -1.74, 24.38], [-7.54, -12.54, 24.7], [-7.42, -5.96, 24.55], [-5.82, -10.14, 24.97], [-5.02, -0.92, 25.29], [-7.19, -10.07, 25.29], [-8.02, -9.02, 25.73], [-5.04, -9.19, 25.6], [-7.64, -7.78, 25.96], [-3.11, -8.44, 7.41], [-13.44, -6.91, 7.11], [-3.55, -7.21, 7.33], [-2.76, -6.05, 7.54], [-0.96, -2.64, 8.18], [-14.22, -6.1, 7.87], [-3.3, -3.89, 8.49], [-15.93, -10.14, 8.67], [-1.37, -1.58, 8.83], [-13.81, -5.29, 8.87], [-2.76, -1.44, 9.03], [-3.52, -0.33, 9.35], [-0.62, -0.55, 9.42], [-13.89, -9.97, 9.71], [-15.91, -12.23, 9.63], [-3.57, -8.67, 10.41], [-13.5, -8.82, 10.28], [-14.26, -7.78, 10.75], [-3.29, -3.94, 10.78], [-2.81, -7.63, 10.92], [-13.8, -5.27, 11.13], [-14.01, -11.9, 11.1], [-2.86, -2.95, 11.53], [-3.24, -6.56, 11.56], [-1.47, -2.86, 11.75], [-0.72, -1.77, 12.15], [-3.61, -1.98, 12.19], [-15.96, -11.43, 12.42], [-1.16, -0.58, 12.52], [-13.5, -10.04, 12.82], [-3.56, -10.26, 12.86], [-15.64, -9.17, 13.28], [-13.82, -5.41, 13.47], [-14.25, -9.07, 13.48], [-3.3, -6.74, 13.85], [-3.11, -0.18, 13.85], [-14.25, -4.41, 14.22], [-13.82, -8.07, 14.23], [-2.81, -4.31, 14.42], [-3.56, -3.22, 14.84], [-13.5, -3.44, 14.88], [-13.98, -12.86, 15.16], [-3.13, -2.04, 15.24], [-16.43, -11.46, 15.52], [-13.54, -11.68, 15.56], [-14.3, -10.59, 15.98], [-3.29, -6.83, 16.17], [-15.68, -10.49, 16.18], [-13.8, -8.16, 16.55], [-1.16, -1.6, 16.55], [-2.85, -5.83, 16.92], [-3.29, -9.49, 16.93], [-14.3, -5.73, 17.12], [-13.54, -4.64, 17.55], [-3.61, -4.86, 17.58], [-3.13, -1.15, 17.86], [-1.15, -3.46, 17.94], [-13.5, -12.88, 18.23], [-16.39, -13.1, 18.26], [-15.64, -12.01, 18.68], [-13.82, -8.25, 18.87], [-14.25, -11.91, 18.88], [-3.3, -9.58, 19.25], [-3.11, -3.02, 19.25], [-14.25, -7.25, 19.62], [-13.82, -10.91, 19.63], [-2.81, -7.15, 19.82], [-3.56, -6.06, 20.25], [-13.5, -6.28, 20.28], [-1.18, -2.59, 20.57], [-3.12, -4.88, 20.66], [-3.63, -1.19, 20.91], [-0.74, -1.39, 20.95], [-1.5, -0.3, 21.35], [-3.27, -9.7, 21.56], [-2.88, -0.23, 21.58], [-13.79, -11.05, 21.93], [-13.93, -4.41, 21.97], [-15.66, -8.68, 22.27], [-16.18, -12.37, 22.33], [-14.27, -8.56, 22.46], [-13.51, -7.48, 22.89], [-3.58, -7.66, 22.86], [-2.99, -4.04, 23.3], [-13.91, -6.32, 23.4], [-13.33, -2.52, 23.6], [-3.43, -2.84, 23.65], [-2.67, -1.73, 24.02], [-13.96, -11.31, 24.24], [-1.31, -1.65, 24.33], [-16.23, -12.4, 24.62], [-3.08, -5.97, 24.53], [-14.37, -10.2, 24.84], [-0.92, -0.7, 25.18], [-15.76, -9.96, 24.86], [-3.66, -8.93, 25.48], [-13.59, -9.24, 25.45], [-3.15, -7.79, 25.93], [-12.32, -10.17, 37.67], [-14.85, -8.97, 35.78], [-12.32, -10.16, 33.83], [-14.83, -9.0, 31.83], [-12.31, -10.17, 29.78], [-14.6, -8.81, 27.88], [-6.88, -0.62, 37.67], [-13.68, -12.55, 35.78], [-6.88, -0.61, 33.83], [-13.67, -12.54, 31.8], [-6.92, -0.67, 29.74], [-13.76, -12.72, 27.85], [-9.6, -5.39, 37.67], [-12.13, -4.2, 35.78], [-9.6, -5.38, 33.83], [-12.14, -4.17, 31.91], [-9.58, -5.35, 29.92], [-12.22, -4.21, 28.17], [-8.43, -8.97, 37.67], [-10.96, -7.78, 35.78], [-8.43, -8.96, 33.83], [-10.94, -7.79, 31.85], [-8.37, -9.0, 29.99], [-10.7, -7.71, 27.92], [-7.27, -12.55, 37.67], [-9.79, -11.36, 35.78], [-7.27, -12.54, 33.83], [-9.81, -11.37, 31.88], [-7.28, -12.61, 29.74], [-9.76, -11.31, 28.12], [-5.71, -4.2, 37.67], [-8.24, -3.0, 35.78], [-5.71, -4.19, 33.83], [-8.27, -2.96, 31.84], [-5.77, -4.11, 29.83], [-8.37, -3.09, 27.88], [-4.55, -7.78, 37.67], [-7.07, -6.58, 35.78], [-4.54, -7.77, 33.83], [-7.04, -6.57, 31.9], [-4.5, -7.8, 30.02], [-7.04, -6.64, 28.1], [-16.21, -11.36, 37.67], [-5.9, -10.16, 35.78], [-16.21, -11.35, 33.83], [-5.9, -10.2, 31.88], [-16.15, -11.36, 29.66], [-5.8, -10.12, 28.08], [-1.83, -3.0, 37.67], [-4.35, -1.81, 35.78], [-1.82, -3.0, 33.83], [-4.38, -1.78, 31.79], [-1.95, -2.95, 29.84], [-4.54, -1.81, 27.64], [-13.49, -6.59, 37.67], [-3.18, -5.39, 35.78], [-13.49, -6.58, 33.83], [-3.17, -5.38, 31.91], [-13.43, -6.59, 29.96], [-3.24, -5.43, 28.19], [-10.77, -1.81, 37.67], [-0.46, -0.62, 35.78], [-10.76, -1.8, 33.83], [-0.45, -0.59, 31.78], [-10.81, -1.81, 29.84], [-0.64, -0.7, 27.76]], "largest_force_eV_per_A": 0.074}, "notes_on_the_results": {"warnings": ["CaB₂O₄'s bare levels, and so the dipole, are those of its partly filled plane, and may be far from a real surface's. So may the line-up, where the crystals hardly bond."]}, "run_times": ["structure search with the learned potential PET-MAD and D3 (360 atoms): 1,518 s on 16 vCPUs (AMD EPYC).", "r²SCAN+rVV10 potentials and edges of a bulk crystal in our DFT code (28 atoms): 9 s on 16 vCPUs (AMD EPYC).", "HSE06 band edges of a bulk crystal in our DFT code (28 atoms): 10 s on 60 vCPUs (AMD EPYC).", "r²SCAN+rVV10 relaxation of a slab in our DFT code, 3 runs (294 to 360 atoms): 416 to 3,796 s each on 16 vCPUs (Intel Xeon).", "r²SCAN+rVV10 single point of a slab in our DFT code, 2 runs (360 atoms): 709 to 843 s each on 60 vCPUs (Intel Xeon).", "r²SCAN+rVV10 single point of a slab in our DFT code (294 atoms): 748 s on 16 vCPUs (Intel Xeon).", "r²SCAN+rVV10 relaxation of a slab in our DFT code, 2 runs (66 atoms): 206 to 308 s each on 16 vCPUs (Intel Xeon).", "r²SCAN+rVV10 single point of a slab in our DFT code, 2 runs (66 atoms): 473 to 476 s each on 16 vCPUs (Intel Xeon)."]}